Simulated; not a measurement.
{"material": "R-3m LiRhO₂(0001) on F-43m AlP(110)", "family": "junctions of semiconductors and insulators", "design": {"substrate": "AlP", "film": "LiRhO2", "fit": 1}, "method": "One abrupt interface between two stoichiometric slabs in vacuum, at 0 K, with the film strained to the substrate. Indices are on the axes of each space group's standard setting. Each crystal was relaxed beforehand in r²SCAN+rVV10 in VASP. The learned potential PET-MAD ranked its faces and endings, and with D3 chose the arrangement, and but for magnetic metals and some other magnets set the film's thinning and inner displacements and each slab's far face, which DFT holds as they are. r²SCAN+rVV10 in our DFT code (PAW, 480 eV, dipole correction) relaxed up to 6 Å on each side of the interface, and the same atoms of each slab alone, for up to three pairs of endings. The values are those of the pair with the highest work of separation less the cost of its two cuts, which is the potential's less what the bare slabs gain in DFT. Band edges are those of the unstrained bulk crystals in HSE06, plus any spin–orbit shift from r²SCAN in VASP, lined up by the atoms' potentials in each slab's middle, and followed to the interface along any field there.", "check_against_measurements": {"summary": "The valence offsets were compared with published measurements on 103 pairs, whatever face was measured, and the conduction offsets on 40, many of them derived from measured gaps. They were 0.91 and 0.93 eV off (root mean square). Half of the valence offsets were within 0.38 eV, but 19 missed by over 1 eV, and the worst by 3.9 eV. Sorted afterwards, those with a face that is said to be made neutral by a partly filled plane, or with a warning of a field, did no better than predicting no change, and those with a gap of over 6 eV were about 1.2 eV off. The work and the dipole are unchecked. About a fifth of the library was added after this comparison: most of its magnets, ordered alloys and semimetals, every crystal of over 24 atoms, and those with Pr, Nd or a noble gas.", "properties": {"valence offset": {"bar": "missed, with a mean error in a change of 0.92 eV, against a bar of 0.35 and 1.76 for predicting no change", "least_change_taken_as_resolved": "0.95 eV"}, "conduction offset": {"bar": "missed, with a mean error in a change of 0.70 eV, against a bar of 0.35 and 1.42 for predicting no change", "least_change_taken_as_resolved": "0.95 eV"}}}, "known_limit": "Our DFT code often warns that a k-mesh, which is shifted off Γ, lacks the crystal's symmetry. For 107 bulk crystals with that warning, the HSE06 gaps were within 0.1 eV of VASP's. Its effect on the slabs is untested.", "warnings": ["Nothing tests how far the two crystals would react in time, or whether this interface could be grown. Other faces, endings or oxygen contents can give very different values."], "caution": "Some of these results are doubtful; see the notes after them.", "substrate": {"formula": "AlP", "space_group": "F-43m", "lattice_lengths_A": [5.464, 5.464, 5.464], "face": "(110)", "cells_in_the_ending": 1, "outer_planes_before_relaxing": "AlP, AlP at 1.9 Å", "on_the_relaxed_bare_face": "each element's outermost atom lies at a depth of 0.0 Å for P and 0.6 Å for Al", "hse06_gap_eV": 2.27, "r2scan_rvv10_gap_without_spin_orbit_coupling_eV": 1.86, "spin_orbit_coupling_included": false, "bare_ionisation_energy_eV": 6.28, "bare_electron_affinity_eV": 4.02}, "film": {"formula": "LiRhO2", "space_group": "R-3m", "lattice_lengths_A": [3.034, 3.034, 13.973], "face": "(0001)", "cells_in_the_ending": 2, "outer_planes_before_relaxing": "Li, O₂ at 1.2 Å, Rh₂ at 2.3 Å", "on_the_relaxed_bare_face": "each element's outermost atom lies at a depth of 0.0 Å for Li, 0.8 Å for O and 1.9 Å for Rh", "note": "The lattice lengths are the unstrained crystal's, and the bare levels the strained film's.", "hse06_gap_eV": 3.38, "r2scan_rvv10_gap_without_spin_orbit_coupling_eV": 1.85, "spin_orbit_coupling_included": true, "bare_ionisation_energy_eV": 3.82, "bare_electron_affinity_eV": 0.43}, "fit": "8 cells of LiRhO₂(0001) on 3 of AlP(110), with [10-10] along [001], in 63.3 Å² and 188 atoms; the film is strained by +4.0% and −4.5% in the plane and +0.4% along its normal", "values": {"valence_offset_eV": -0.92, "conduction_offset_eV": 0.2, "work_of_separation_J_per_m2": 0.77, "shortest_distance_across_A": 1.86, "interface_dipole_eV": -3.39, "alignment": "straddling (type I), with the lower conduction edge in AlP and the higher valence edge in AlP"}, "standard_errors": {}, "definitions": {"valence_offset_eV": "The film's valence edge less the substrate's.", "conduction_offset_eV": "The film's conduction edge less the substrate's.", "work_of_separation_J_per_m2": "The energy to part the interface into two relaxed slabs, with the film still strained.", "shortest_distance_across_A": "The shortest distance between an atom of the substrate and one of the film.", "interface_dipole_eV": "How far joining raises the film's levels against the substrate's, from where a common vacuum level puts them."}, "search": ["the learned potential PET-MAD, with D3's dispersion, relaxed 32 placings, and has a work of separation of 0.80 J/m² for this one", "AlP ends, before relaxing and in one cell of its face, in AlP, AlP at 1.9 Å", "LiRhO₂(0001) is made neutral by a partly filled outer plane, and ends, before relaxing and in 2 cells of its face, in Li, O₂ at 1.2 Å, Rh₂ at 2.3 Å"], "other_endings": [], "bonding": "shortest distance across 1.86 Å (O–Al, the film's atom first); contacts within 1.17 times their covalent radii and 0.7 Å of both atoms' shortest: O–Al 3.2 per nm² at 1.86 Å, Li–P 6.3 per nm² at 2.46–2.49 Å", "structure": {"cell_A": [[0.0, 5.464, 0.0], [-11.59, 0.0, 0.0], [0.0, 0.0, 50.4]], "symbols": "Al P Al P Al P Al P Al P Al P Al P Al P Al P Al P Al P Al P Al P Al P Al P Al P Al P Al P Al P Al P Al P Al P Al P Al P Al P Al P Al P Al P Al P Al P Li O O Rh Rh O O Li Li O O Rh Rh O O Li Li O O Rh Rh O O Li Li O O Rh Rh O O Li Li O O Rh Rh O O Li Li O O Rh Rh O O Li Li O O Rh Rh O O Li Li O O Rh Rh O O Li Li O O Rh Rh O O Li Li O O Rh Rh O O Li Li O O Rh Rh O O Li Li O O Rh Rh O O Li Li O O Rh Rh O O Li Li O O Rh Rh O O Li Li O O Rh Rh O O Li Li O O Rh Rh O O Li", "substrate_atoms": 60, "positions_from_the_learned_potential_A": [[-5.8, 2.33, 7.41], [-7.73, 1.22, 6.81], [-7.73, 0.0, 8.83], [-5.8, 4.1, 8.92], [-5.79, 2.72, 10.86], [-7.73, 1.34, 10.82], [-7.73, 0.0, 12.77], [-5.8, 4.1, 12.77], [-5.8, 2.73, 14.7], [-7.73, 1.37, 14.7], [-7.73, 0.0, 16.63], [-5.8, 4.1, 16.63], [-5.8, 2.73, 18.56], [-7.73, 1.37, 18.56], [-7.74, 0.02, 20.56], [-5.81, 4.12, 20.45], [-5.88, 2.77, 22.37], [-7.74, 1.34, 22.6], [-7.78, 5.29, 24.58], [-5.81, 4.08, 24.27], [-1.94, 2.33, 7.41], [-3.87, 1.22, 6.81], [-3.86, 0.0, 8.83], [-1.93, 4.1, 8.92], [-1.93, 2.72, 10.86], [-3.86, 1.34, 10.82], [-3.86, 0.0, 12.77], [-1.93, 4.1, 12.77], [-1.93, 2.73, 14.7], [-3.86, 1.37, 14.7], [-3.86, 0.0, 16.63], [-1.93, 4.1, 16.63], [-1.93, 2.73, 18.56], [-3.86, 1.37, 18.56], [-3.86, 0.01, 20.48], [-1.92, 4.12, 20.45], [-1.85, 2.77, 22.37], [-3.87, 1.48, 22.38], [-3.87, 5.14, 23.81], [-1.93, 4.08, 24.27], [-9.66, 2.33, 7.41], [-0.0, 1.22, 6.81], [-0.0, 0.0, 8.83], [-9.66, 4.1, 8.92], [-9.66, 2.72, 10.86], [-11.59, 1.34, 10.82], [0.0, 0.0, 12.77], [-9.66, 4.1, 12.77], [-9.66, 2.73, 14.7], [0.0, 1.37, 14.7], [0.0, 0.0, 16.63], [-9.66, 4.1, 16.63], [-9.66, 2.73, 18.56], [0.0, 1.37, 18.56], [-11.58, 0.02, 20.56], [-9.66, 4.11, 20.44], [-9.66, 2.68, 22.3], [-11.58, 1.34, 22.6], [-11.54, 5.29, 24.59], [-9.66, 4.1, 24.07], [-6.75, 2.88, 43.59], [-8.2, 1.96, 42.82], [-6.76, 4.58, 42.75], [-6.75, 0.93, 41.73], [-8.2, 3.68, 41.65], [-8.2, 0.02, 40.62], [-6.76, 2.66, 40.58], [-8.2, 1.9, 39.37], [-6.75, 4.64, 39.35], [-6.75, 1.09, 38.12], [-8.2, 3.82, 38.12], [-8.2, 0.13, 37.03], [-6.75, 2.86, 37.03], [-6.75, 4.63, 35.95], [-8.2, 1.9, 35.95], [-6.75, 1.04, 34.7], [-8.2, 3.77, 34.7], [-8.2, 0.18, 33.45], [-6.75, 2.91, 33.45], [-6.75, 4.68, 32.36], [-8.2, 1.95, 32.36], [-8.2, 3.72, 31.27], [-6.75, 0.99, 31.27], [-8.21, 0.09, 30.06], [-6.73, 2.94, 30.05], [-6.78, 4.82, 28.79], [-8.29, 2.14, 28.73], [-8.21, 3.89, 27.67], [-6.76, 1.15, 27.74], [-6.77, 2.85, 26.68], [-8.1, 0.25, 26.38], [-8.21, 2.58, 25.4], [-9.65, 2.88, 43.59], [-11.1, 1.96, 42.82], [-9.65, 4.58, 42.75], [-9.65, 0.93, 41.73], [-11.1, 3.68, 41.65], [-11.1, 0.02, 40.62], [-9.65, 2.66, 40.58], [-11.1, 1.9, 39.37], [-9.65, 4.64, 39.35], [-9.65, 1.09, 38.12], [-11.1, 3.82, 38.12], [-11.1, 0.13, 37.03], [-9.65, 2.86, 37.03], [-9.65, 4.63, 35.95], [-11.1, 1.9, 35.95], [-9.65, 1.04, 34.7], [-11.1, 3.77, 34.7], [-11.1, 0.18, 33.45], [-9.65, 2.91, 33.45], [-9.65, 4.68, 32.36], [-11.1, 1.95, 32.36], [-11.1, 3.72, 31.27], [-9.65, 0.99, 31.27], [-11.09, 0.08, 30.06], [-9.65, 2.83, 30.06], [-9.65, 4.86, 28.71], [-11.01, 2.14, 28.73], [-11.09, 3.89, 27.67], [-9.65, 1.16, 27.61], [-9.65, 2.88, 26.63], [-11.21, 0.25, 26.38], [-11.08, 2.56, 25.4], [-0.96, 2.88, 43.59], [-2.41, 1.96, 42.82], [-0.96, 4.58, 42.75], [-0.96, 0.93, 41.73], [-2.41, 3.68, 41.65], [-2.41, 0.02, 40.62], [-0.96, 2.66, 40.58], [-2.41, 1.9, 39.37], [-0.96, 4.64, 39.35], [-0.96, 1.09, 38.12], [-2.41, 3.82, 38.12], [-2.41, 0.13, 37.03], [-0.96, 2.86, 37.03], [-0.96, 4.63, 35.95], [-2.41, 1.9, 35.95], [-0.96, 1.04, 34.7], [-2.41, 3.77, 34.7], [-2.41, 0.18, 33.45], [-0.96, 2.91, 33.45], [-0.96, 4.68, 32.36], [-2.41, 1.95, 32.36], [-2.41, 3.72, 31.27], [-0.96, 0.99, 31.27], [-2.4, 0.2, 30.06], [-0.98, 2.94, 30.06], [-0.93, 4.82, 28.79], [-2.33, 2.15, 28.86], [-2.4, 3.89, 27.72], [-0.95, 1.15, 27.74], [-0.94, 2.85, 26.68], [-2.44, 0.29, 26.74], [-2.43, 2.13, 25.68], [-3.86, 2.88, 43.59], [-5.31, 1.96, 42.82], [-3.86, 4.58, 42.75], [-3.86, 0.93, 41.73], [-5.31, 3.68, 41.65], [-5.31, 0.02, 40.62], [-3.86, 2.66, 40.58], [-5.3, 1.9, 39.37], [-3.85, 4.64, 39.35], [-3.86, 1.09, 38.12], [-5.31, 3.82, 38.12], [-5.3, 0.13, 37.03], [-3.86, 2.86, 37.03], [-3.86, 4.63, 35.95], [-5.3, 1.9, 35.95], [-3.86, 1.04, 34.7], [-5.3, 3.77, 34.7], [-5.31, 0.18, 33.45], [-3.86, 2.91, 33.45], [-3.86, 4.68, 32.36], [-5.3, 1.95, 32.36], [-5.3, 3.72, 31.27], [-3.86, 0.99, 31.27], [-5.31, 0.19, 30.06], [-3.86, 2.99, 30.04], [-3.86, 4.78, 28.85], [-5.38, 2.15, 28.86], [-5.31, 3.89, 27.72], [-3.86, 1.15, 27.85], [-3.86, 2.85, 26.73], [-5.27, 0.29, 26.74], [-5.29, 2.13, 25.67]], "relaxed_positions_A": [[-5.8, 2.33, 7.41], [-7.73, 1.22, 6.81], [-7.73, 0.0, 8.83], [-5.8, 4.1, 8.92], [-5.79, 2.72, 10.86], [-7.73, 1.34, 10.82], [-7.73, 0.0, 12.77], [-5.8, 4.1, 12.77], [-5.8, 2.73, 14.7], [-7.73, 1.37, 14.7], [-7.73, 0.0, 16.63], [-5.8, 4.1, 16.63], [-5.8, 2.73, 18.56], [-7.73, 1.37, 18.56], [-7.73, 0.02, 20.56], [-5.81, 4.12, 20.45], [-5.88, 2.77, 22.37], [-7.74, 1.33, 22.6], [-7.78, 5.3, 24.6], [-5.81, 4.07, 24.27], [-1.94, 2.33, 7.41], [-3.87, 1.22, 6.81], [-3.86, 0.0, 8.83], [-1.93, 4.1, 8.92], [-1.93, 2.72, 10.86], [-3.86, 1.34, 10.82], [-3.86, 0.0, 12.77], [-1.93, 4.1, 12.77], [-1.93, 2.73, 14.7], [-3.86, 1.37, 14.7], [-3.86, 0.0, 16.63], [-1.93, 4.1, 16.63], [-1.93, 2.73, 18.56], [-3.86, 1.37, 18.56], [-3.86, 0.01, 20.49], [-1.92, 4.12, 20.45], [-1.85, 2.77, 22.37], [-3.86, 1.48, 22.41], [-3.86, 5.13, 23.85], [-1.91, 4.07, 24.27], [-9.66, 2.33, 7.41], [-0.0, 1.22, 6.81], [-0.0, 0.0, 8.83], [-9.66, 4.1, 8.92], [-9.66, 2.72, 10.86], [-11.59, 1.34, 10.82], [0.0, 0.0, 12.77], [-9.66, 4.1, 12.77], [-9.66, 2.73, 14.7], [0.0, 1.37, 14.7], [0.0, 0.0, 16.63], [-9.66, 4.1, 16.63], [-9.66, 2.73, 18.56], [0.0, 1.37, 18.56], [-11.58, 0.02, 20.56], [-9.66, 4.11, 20.44], [-9.66, 2.69, 22.31], [-11.58, 1.33, 22.6], [-11.53, 5.3, 24.6], [-9.66, 4.1, 24.09], [-6.76, 2.88, 43.66], [-8.21, 1.95, 42.89], [-6.76, 4.58, 42.82], [-6.76, 0.93, 41.8], [-8.21, 3.68, 41.72], [-8.21, 0.02, 40.69], [-6.76, 2.66, 40.65], [-8.2, 1.89, 39.44], [-6.75, 4.64, 39.42], [-6.76, 1.09, 38.19], [-8.2, 3.82, 38.19], [-8.2, 0.12, 37.1], [-6.75, 2.86, 37.1], [-6.76, 4.62, 36.02], [-8.2, 1.89, 36.02], [-6.76, 1.04, 34.77], [-8.2, 3.77, 34.77], [-8.2, 0.18, 33.52], [-6.76, 2.91, 33.52], [-6.75, 4.68, 32.43], [-8.2, 1.95, 32.43], [-8.2, 3.71, 31.34], [-6.76, 0.98, 31.34], [-8.21, 0.1, 30.09], [-6.74, 2.96, 30.09], [-6.79, 4.82, 28.82], [-8.29, 2.16, 28.76], [-8.21, 3.89, 27.68], [-6.77, 1.15, 27.76], [-6.77, 2.85, 26.71], [-8.1, 0.26, 26.38], [-8.2, 2.58, 25.41], [-9.65, 2.88, 43.66], [-11.1, 1.95, 42.89], [-9.65, 4.58, 42.82], [-9.65, 0.93, 41.8], [-11.1, 3.68, 41.72], [-11.1, 0.02, 40.69], [-9.65, 2.66, 40.65], [-11.1, 1.89, 39.44], [-9.65, 4.64, 39.42], [-9.65, 1.09, 38.19], [-11.1, 3.82, 38.19], [-11.1, 0.12, 37.1], [-9.65, 2.86, 37.1], [-9.65, 4.62, 36.02], [-11.1, 1.89, 36.02], [-9.65, 1.04, 34.77], [-11.1, 3.77, 34.77], [-11.1, 0.18, 33.52], [-9.65, 2.91, 33.52], [-9.65, 4.68, 32.43], [-11.1, 1.95, 32.43], [-11.1, 3.71, 31.34], [-9.65, 0.98, 31.34], [-11.09, 0.09, 30.09], [-9.65, 2.84, 30.11], [-9.65, 4.87, 28.73], [-11.01, 2.16, 28.76], [-11.09, 3.89, 27.68], [-9.65, 1.17, 27.64], [-9.65, 2.88, 26.64], [-11.21, 0.27, 26.38], [-11.11, 2.58, 25.42], [-0.96, 2.88, 43.66], [-2.41, 1.95, 42.89], [-0.96, 4.58, 42.82], [-0.96, 0.93, 41.8], [-2.41, 3.68, 41.72], [-2.41, 0.02, 40.69], [-0.96, 2.66, 40.65], [-2.41, 1.89, 39.44], [-0.96, 4.64, 39.42], [-0.96, 1.09, 38.19], [-2.41, 3.82, 38.19], [-2.41, 0.12, 37.1], [-0.96, 2.86, 37.1], [-0.96, 4.62, 36.02], [-2.41, 1.89, 36.02], [-0.96, 1.04, 34.77], [-2.41, 3.77, 34.77], [-2.41, 0.18, 33.52], [-0.96, 2.91, 33.52], [-0.96, 4.68, 32.43], [-2.41, 1.95, 32.43], [-2.41, 3.71, 31.34], [-0.96, 0.98, 31.34], [-2.4, 0.22, 30.1], [-0.98, 2.96, 30.09], [-0.92, 4.82, 28.82], [-2.33, 2.14, 28.9], [-2.4, 3.88, 27.76], [-0.95, 1.15, 27.76], [-0.95, 2.85, 26.71], [-2.44, 0.27, 26.78], [-2.43, 2.14, 25.7], [-3.86, 2.88, 43.66], [-5.31, 1.95, 42.89], [-3.86, 4.58, 42.82], [-3.86, 0.93, 41.8], [-5.31, 3.68, 41.72], [-5.31, 0.02, 40.69], [-3.86, 2.66, 40.65], [-5.31, 1.89, 39.44], [-3.86, 4.64, 39.42], [-3.86, 1.09, 38.19], [-5.31, 3.82, 38.19], [-5.31, 0.12, 37.1], [-3.86, 2.86, 37.1], [-3.86, 4.62, 36.02], [-5.31, 1.89, 36.02], [-3.86, 1.04, 34.77], [-5.31, 3.77, 34.77], [-5.31, 0.18, 33.52], [-3.86, 2.91, 33.52], [-3.86, 4.68, 32.43], [-5.31, 1.95, 32.43], [-5.31, 3.71, 31.34], [-3.86, 0.98, 31.34], [-5.31, 0.22, 30.1], [-3.86, 3.0, 30.08], [-3.86, 4.78, 28.89], [-5.39, 2.14, 28.9], [-5.31, 3.88, 27.76], [-3.86, 1.14, 27.88], [-3.86, 2.84, 26.77], [-5.27, 0.27, 26.78], [-5.28, 2.14, 25.7]], "largest_force_eV_per_A": 0.065}, "notes_on_the_results": {"warnings": ["LiRhO₂'s bare levels, and so the dipole, are those of its partly filled plane, and may be far from a real surface's. So may the line-up, where the crystals hardly bond."]}, "run_times": ["structure search with the learned potential PET-MAD and D3 (188 atoms): 496 s on 16 vCPUs (AMD EPYC).", "r²SCAN+rVV10 potentials and edges of a bulk crystal in our DFT code, 2 runs (2 to 4 atoms): 7 to 12 s each on 16 vCPUs (AMD EPYC).", "HSE06 band edges of a bulk crystal in our DFT code, 2 runs (2 to 4 atoms): 4 to 5 s each on 16 vCPUs (AMD EPYC).", "r²SCAN+rVV10 relaxation of a slab in our DFT code, 3 runs (60 to 188 atoms): 78 to 465 s each on 16 vCPUs (Intel Xeon).", "r²SCAN+rVV10 single point of a slab in our DFT code, 3 runs (60 to 188 atoms): 22 to 157 s each on 16 vCPUs (Intel Xeon)."]}